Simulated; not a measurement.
{"material": "P-3m1 Ge₂As₂Te₅(0001) on R-3m CsICl₂(11-20)", "family": "junctions of semiconductors and insulators", "design": {"substrate": "CsICl2", "film": "Ge2As2Te5", "fit": 1}, "method": "One abrupt interface between two stoichiometric slabs in vacuum, at 0 K, with the film strained to the substrate. Indices are on the axes of each space group's standard setting. Each crystal was relaxed beforehand in r²SCAN+rVV10 in VASP. The learned potential PET-MAD ranked its faces and endings, and with D3 chose the arrangement, and but for magnetic metals and some other magnets set the film's thinning and inner displacements and each slab's far face, which DFT holds as they are. r²SCAN+rVV10 in our DFT code (PAW, 480 eV, dipole correction) relaxed up to 6 Å on each side of the interface, and the same atoms of each slab alone, for up to three pairs of endings. The values are those of the pair with the highest work of separation less the cost of its two cuts, which is the potential's less what the bare slabs gain in DFT. Band edges are those of the unstrained bulk crystals in HSE06, plus any spin–orbit shift from r²SCAN in VASP, lined up by the atoms' potentials in each slab's middle, and followed to the interface along any field there.", "check_against_measurements": {"summary": "The valence offsets were compared with published measurements on 103 pairs, whatever face was measured, and the conduction offsets on 40, many of them derived from measured gaps. They were 0.91 and 0.93 eV off (root mean square). Half of the valence offsets were within 0.38 eV, but 19 missed by over 1 eV, and the worst by 3.9 eV. Sorted afterwards, those with a face that is said to be made neutral by a partly filled plane, or with a warning of a field, did no better than predicting no change, and those with a gap of over 6 eV were about 1.2 eV off. The work and the dipole are unchecked. About a fifth of the library was added after this comparison: most of its magnets, ordered alloys and semimetals, every crystal of over 24 atoms, and those with Pr, Nd or a noble gas.", "properties": {"valence offset": {"bar": "missed, with a mean error in a change of 0.92 eV, against a bar of 0.35 and 1.76 for predicting no change", "least_change_taken_as_resolved": "0.95 eV"}, "conduction offset": {"bar": "missed, with a mean error in a change of 0.70 eV, against a bar of 0.35 and 1.42 for predicting no change", "least_change_taken_as_resolved": "0.95 eV"}}}, "warnings": ["Spin–orbit coupling may close or invert Ge₂As₂Te₅'s gap, which these edges don't allow for, so they may be out by a few tenths of an eV.", "Nothing tests how far the two crystals would react in time, or whether this interface could be grown. Other faces, endings or oxygen contents can give very different values."], "substrate": {"formula": "CsICl2", "space_group": "R-3m", "lattice_lengths_A": [6.236, 6.236, 12.248], "face": "(11-20)", "cells_in_the_ending": 1, "outer_planes_before_relaxing": "CsICl₂, CsICl₂ at 3.1 Å", "on_the_relaxed_bare_face": "each element's outermost atom lies at a depth of 0.0 Å for I, 0.0 Å for Cl and 0.4 Å for Cs", "hse06_gap_eV": 3.21, "r2scan_rvv10_gap_without_spin_orbit_coupling_eV": 2.47, "spin_orbit_coupling_included": true, "bare_ionisation_energy_eV": 6.57, "bare_electron_affinity_eV": 3.37}, "film": {"formula": "Ge2As2Te5", "space_group": "P-3m1", "lattice_lengths_A": [4.111, 4.111, 16.885], "face": "(0001)", "cells_in_the_ending": 1, "outer_planes_before_relaxing": "Te, As at 1.5 Å", "on_the_relaxed_bare_face": "each element's outermost atom lies at a depth of 0.0 Å for Te, 1.5 Å for As and 5.1 Å for Ge", "note": "The lattice lengths are the unstrained crystal's, and the bare levels the strained film's.", "hse06_gap_eV": 0.45, "r2scan_rvv10_gap_without_spin_orbit_coupling_eV": 0.33, "spin_orbit_coupling_included": true, "bare_ionisation_energy_eV": 4.77, "bare_electron_affinity_eV": 4.32}, "fit": "6 cells of Ge₂As₂Te₅(0001) on 2 of CsICl₂(11-20), with [11-20] along [2-201], in 88.2 Å² and 156 atoms; the film is strained by +1.1% and −0.7% in the plane and +0.1% along its normal", "values": {"valence_offset_eV": 1.84, "conduction_offset_eV": -0.92, "work_of_separation_J_per_m2": 0.24, "shortest_distance_across_A": 3.88, "interface_dipole_eV": 0.03, "alignment": "straddling (type I), with the lower conduction edge in Ge₂As₂Te₅ and the higher valence edge in Ge₂As₂Te₅"}, "standard_errors": {}, "definitions": {"valence_offset_eV": "The film's valence edge less the substrate's.", "conduction_offset_eV": "The film's conduction edge less the substrate's.", "work_of_separation_J_per_m2": "The energy to part the interface into two relaxed slabs, with the film still strained.", "shortest_distance_across_A": "The shortest distance between an atom of the substrate and one of the film.", "interface_dipole_eV": "How far joining raises the film's levels against the substrate's, from where a common vacuum level puts them."}, "search": ["the learned potential PET-MAD, with D3's dispersion, relaxed 32 placings, and has a work of separation of 0.26 J/m² for this one", "CsICl₂ ends, before relaxing and in one cell of its face, in CsICl₂, CsICl₂ at 3.1 Å", "Ge₂As₂Te₅ ends, before relaxing and in one cell of its face, in Te, As at 1.5 Å"], "other_endings": [], "bonding": "shortest distance across 3.88 Å (Te–Cl, the film's atom first); contacts within 1.17 times their covalent radii and 0.7 Å of both atoms' shortest: Te–Cs 4.5 per nm² at 4.07–4.41 Å", "structure": {"cell_A": [[-1.701, 8.101, 0.0], [-10.887, 0.0, 0.0], [0.0, 0.0, 64.0]], "symbols": "Cs I Cl Cl Cs I Cl Cl Cs I Cl Cl Cs I Cl Cl Cs I Cl Cl Cs I Cl Cl Cs I Cl Cl Cs I Cl Cl Cs I Cl Cl Cs I Cl Cl Cs I Cl Cl Cs I Cl Cl Te As Te Ge Te Ge Te As Te Te As Te Ge Te Ge Te As Te Te As Te Ge Te Ge Te As Te Te As Te Ge Te Ge Te As Te Te As Te Ge Te Ge Te As Te Te As Te Ge Te Ge Te As Te Te As Te Ge Te Ge Te As Te Te As Te Ge Te Ge Te As Te Te As Te Ge Te Ge Te As Te Te As Te Ge Te Ge Te As Te Te As Te Ge Te Ge Te As Te Te As Te Ge Te Ge Te As Te", "substrate_atoms": 48, "positions_from_the_learned_potential_A": [[-3.57, 4.05, 7.4], [-4.43, 8.1, 7.05], [-0.9, 1.79, 7.09], [-6.26, 6.3, 7.1], [-1.71, 8.1, 10.28], [-0.86, 4.05, 10.38], [-4.4, 5.76, 10.37], [-2.76, 2.34, 10.38], [-3.57, 4.05, 13.49], [-4.42, 8.1, 13.49], [-0.81, 1.69, 13.49], [-6.34, 6.41, 13.49], [-1.7, 8.1, 16.61], [-0.85, 4.05, 16.61], [-4.38, 5.74, 16.61], [-2.76, 2.36, 16.61], [-3.57, 4.05, 19.72], [-4.42, 8.1, 19.74], [-0.82, 1.71, 19.75], [-6.33, 6.38, 19.75], [-5.44, 0.0, 22.69], [-11.72, 3.98, 22.98], [-4.43, 5.83, 22.98], [-2.72, 2.26, 22.98], [-9.02, 4.05, 7.4], [-9.87, 8.1, 7.05], [-6.34, 1.79, 7.09], [-11.7, 6.3, 7.1], [-7.15, 8.1, 10.28], [-6.3, 4.05, 10.38], [-9.84, 5.76, 10.37], [-8.2, 2.34, 10.38], [-9.02, 4.05, 13.49], [-9.87, 8.1, 13.49], [-6.25, 1.69, 13.49], [-11.78, 6.41, 13.49], [-7.14, 8.1, 16.61], [-6.29, 4.05, 16.61], [-9.82, 5.74, 16.61], [-8.21, 2.36, 16.61], [-9.01, 4.05, 19.72], [-9.87, 8.1, 19.75], [-6.27, 1.72, 19.76], [-11.76, 6.37, 19.76], [-12.57, 8.07, 22.68], [-6.29, 4.08, 22.99], [-9.88, 5.76, 23.0], [-8.11, 2.28, 23.04], [-11.44, 3.35, 56.95], [-10.72, 5.61, 55.39], [-2.15, 5.16, 53.57], [-11.47, 3.37, 51.88], [-10.73, 5.63, 50.1], [-2.17, 5.17, 48.33], [-11.47, 3.38, 46.63], [-10.74, 5.63, 44.76], [-2.18, 5.19, 43.23], [-11.46, 3.36, 40.08], [-10.73, 5.61, 38.55], [-2.17, 5.17, 36.68], [-11.47, 3.37, 34.98], [-10.73, 5.63, 33.21], [-2.17, 5.17, 31.43], [-11.48, 3.4, 29.76], [-10.75, 5.64, 27.87], [-2.23, 5.25, 26.35], [-4.47, 4.7, 56.95], [-3.75, 6.96, 55.39], [-6.07, 6.51, 53.57], [-4.5, 4.72, 51.88], [-3.76, 6.98, 50.1], [-6.08, 6.52, 48.33], [-4.5, 4.73, 46.63], [-3.76, 6.98, 44.76], [-6.09, 6.54, 43.23], [-4.49, 4.71, 40.08], [-3.76, 6.97, 38.55], [-6.08, 6.52, 36.68], [-4.5, 4.72, 34.98], [-3.76, 6.98, 33.21], [-6.08, 6.52, 31.43], [-4.5, 4.74, 29.75], [-3.74, 6.98, 27.91], [-6.13, 6.59, 26.37], [-8.38, 6.05, 56.95], [-5.96, 0.21, 55.39], [-9.98, 7.86, 53.57], [-8.41, 6.07, 51.88], [-5.97, 0.23, 50.1], [-9.99, 7.87, 48.33], [-8.41, 6.08, 46.63], [-5.98, 0.23, 44.76], [-10.0, 7.89, 43.23], [-8.4, 6.06, 40.08], [-5.97, 0.21, 38.55], [-9.99, 7.87, 36.68], [-8.41, 6.07, 34.98], [-5.97, 0.23, 33.21], [-9.99, 7.87, 31.43], [-8.42, 6.08, 29.75], [-5.95, 0.24, 27.91], [-10.03, 7.92, 26.34], [-12.29, 7.4, 56.95], [-9.87, 1.56, 55.39], [-1.3, 1.11, 53.57], [-12.32, 7.42, 51.88], [-9.88, 1.58, 50.1], [-1.32, 1.12, 48.33], [-12.32, 7.43, 46.63], [-9.89, 1.58, 44.76], [-1.33, 1.14, 43.23], [-12.31, 7.41, 40.08], [-9.88, 1.56, 38.55], [-1.32, 1.12, 36.68], [-12.32, 7.42, 34.98], [-9.88, 1.58, 33.21], [-1.32, 1.12, 31.43], [-12.34, 7.45, 29.75], [-9.89, 1.59, 27.9], [-1.33, 1.15, 26.37], [-3.62, 0.65, 56.95], [-2.9, 2.91, 55.39], [-5.22, 2.46, 53.57], [-3.65, 0.67, 51.88], [-2.91, 2.93, 50.1], [-5.23, 2.47, 48.33], [-3.65, 0.68, 46.63], [-2.91, 2.93, 44.76], [-5.24, 2.49, 43.23], [-3.63, 0.66, 40.08], [-2.9, 2.91, 38.55], [-5.23, 2.47, 36.68], [-3.65, 0.67, 34.98], [-2.91, 2.93, 33.21], [-5.23, 2.47, 31.43], [-3.67, 0.72, 29.75], [-2.95, 2.94, 27.91], [-5.25, 2.48, 26.36], [-7.53, 2.0, 56.95], [-6.81, 4.26, 55.39], [-9.13, 3.81, 53.57], [-7.56, 2.02, 51.88], [-6.82, 4.28, 50.1], [-9.14, 3.82, 48.33], [-7.56, 2.03, 46.63], [-6.83, 4.28, 44.76], [-9.15, 3.84, 43.23], [-7.55, 2.01, 40.08], [-6.82, 4.26, 38.55], [-9.14, 3.82, 36.68], [-7.56, 2.02, 34.98], [-6.82, 4.28, 33.21], [-9.14, 3.82, 31.43], [-7.57, 2.06, 29.76], [-6.88, 4.28, 27.9], [-9.17, 3.87, 26.34]], "relaxed_positions_A": [[-3.57, 4.05, 7.4], [-4.43, 8.1, 7.05], [-0.9, 1.79, 7.09], [-6.26, 6.3, 7.1], [-1.71, 8.1, 10.28], [-0.86, 4.05, 10.38], [-4.4, 5.76, 10.37], [-2.76, 2.34, 10.38], [-3.57, 4.05, 13.49], [-4.42, 8.1, 13.49], [-0.81, 1.69, 13.49], [-6.34, 6.41, 13.49], [-1.7, 8.1, 16.61], [-0.85, 4.05, 16.61], [-4.38, 5.74, 16.61], [-2.76, 2.36, 16.61], [-3.57, 4.04, 19.8], [-4.42, 8.1, 19.71], [-0.8, 1.69, 19.72], [-6.33, 6.4, 19.72], [-5.45, 0.01, 22.74], [-11.7, 3.98, 22.93], [-4.41, 5.83, 22.91], [-2.71, 2.26, 22.91], [-9.02, 4.05, 7.4], [-9.87, 8.1, 7.05], [-6.34, 1.79, 7.09], [-11.7, 6.3, 7.1], [-7.15, 8.1, 10.28], [-6.3, 4.05, 10.38], [-9.84, 5.76, 10.37], [-8.2, 2.34, 10.38], [-9.02, 4.05, 13.49], [-9.87, 8.1, 13.49], [-6.25, 1.69, 13.49], [-11.78, 6.41, 13.49], [-7.14, 8.1, 16.61], [-6.29, 4.05, 16.61], [-9.82, 5.74, 16.61], [-8.21, 2.36, 16.61], [-9.01, 4.04, 19.79], [-9.86, 8.09, 19.73], [-6.26, 1.7, 19.73], [-11.76, 6.39, 19.72], [-12.55, 8.06, 22.73], [-6.28, 4.08, 22.94], [-9.86, 5.76, 22.93], [-8.12, 2.29, 22.95], [-11.46, 3.36, 56.97], [-10.73, 5.62, 55.41], [-2.17, 5.17, 53.59], [-11.48, 3.38, 51.89], [-10.74, 5.64, 50.12], [-2.18, 5.18, 48.34], [-11.49, 3.39, 46.64], [-10.75, 5.64, 44.77], [-2.19, 5.2, 43.24], [-11.47, 3.37, 40.1], [-10.74, 5.62, 38.56], [-2.18, 5.18, 36.7], [-11.48, 3.38, 35.0], [-10.74, 5.64, 33.22], [-2.18, 5.18, 31.45], [-11.46, 3.4, 29.74], [-10.8, 5.64, 27.86], [-2.22, 5.26, 26.34], [-4.48, 4.71, 56.97], [-3.76, 6.97, 55.41], [-6.08, 6.52, 53.59], [-4.51, 4.73, 51.89], [-3.77, 6.99, 50.12], [-6.09, 6.53, 48.34], [-4.51, 4.74, 46.64], [-3.78, 6.99, 44.77], [-6.1, 6.55, 43.24], [-4.5, 4.72, 40.1], [-3.77, 6.97, 38.56], [-6.09, 6.53, 36.7], [-4.51, 4.73, 35.0], [-3.77, 6.99, 33.22], [-6.09, 6.53, 31.45], [-4.49, 4.75, 29.73], [-3.77, 6.99, 27.88], [-6.11, 6.58, 26.37], [-8.39, 6.06, 56.97], [-5.97, 0.21, 55.41], [-9.99, 7.87, 53.59], [-8.42, 6.08, 51.89], [-5.98, 0.24, 50.12], [-10.01, 7.88, 48.34], [-8.42, 6.09, 46.64], [-5.99, 0.24, 44.77], [-10.02, 7.9, 43.24], [-8.41, 6.07, 40.1], [-5.98, 0.22, 38.56], [-10.0, 7.88, 36.7], [-8.42, 6.08, 35.0], [-5.98, 0.24, 33.22], [-10.01, 7.88, 31.45], [-8.4, 6.08, 29.74], [-5.99, 0.25, 27.88], [-10.01, 7.92, 26.34], [-12.31, 7.41, 56.97], [-9.88, 1.57, 55.41], [-1.32, 1.12, 53.59], [-12.33, 7.43, 51.89], [-9.89, 1.59, 50.12], [-1.33, 1.13, 48.34], [-12.34, 7.44, 46.64], [-9.9, 1.59, 44.77], [-1.34, 1.15, 43.24], [-12.32, 7.42, 40.1], [-9.89, 1.57, 38.56], [-1.33, 1.13, 36.7], [-12.33, 7.43, 35.0], [-9.89, 1.59, 33.22], [-1.33, 1.13, 31.45], [-12.32, 7.46, 29.73], [-9.94, 1.6, 27.88], [-1.32, 1.16, 26.37], [-3.63, 0.66, 56.97], [-2.91, 2.92, 55.41], [-5.23, 2.47, 53.59], [-3.66, 0.68, 51.89], [-2.92, 2.94, 50.12], [-5.24, 2.48, 48.34], [-3.66, 0.69, 46.64], [-2.93, 2.94, 44.77], [-5.25, 2.5, 43.24], [-3.65, 0.67, 40.1], [-2.92, 2.92, 38.56], [-5.24, 2.48, 36.7], [-3.66, 0.68, 35.0], [-2.92, 2.94, 33.22], [-5.24, 2.48, 31.45], [-3.65, 0.72, 29.74], [-3.01, 2.94, 27.93], [-5.24, 2.48, 26.36], [-7.54, 2.01, 56.97], [-6.82, 4.27, 55.41], [-9.14, 3.82, 53.59], [-7.57, 2.03, 51.89], [-6.83, 4.29, 50.12], [-9.16, 3.83, 48.34], [-7.57, 2.04, 46.64], [-6.84, 4.29, 44.77], [-9.17, 3.85, 43.24], [-7.56, 2.02, 40.1], [-6.83, 4.27, 38.56], [-9.15, 3.83, 36.7], [-7.57, 2.03, 35.0], [-6.83, 4.29, 33.22], [-9.16, 3.83, 31.45], [-7.55, 2.05, 29.75], [-6.95, 4.3, 27.91], [-9.18, 3.87, 26.33]], "largest_force_eV_per_A": 0.019}, "run_times": ["structure search with the learned potential PET-MAD and D3 (156 atoms): 199 s on 16 vCPUs (AMD EPYC).", "r²SCAN+rVV10 potentials and edges of a bulk crystal in our DFT code, 2 runs (4 to 9 atoms): 6 to 10 s each on 16 vCPUs (Intel Xeon).", "HSE06 band edges of a bulk crystal in our DFT code, 2 runs (4 to 9 atoms): 6 to 16 s each on 16 vCPUs (AMD EPYC, Intel Xeon).", "r²SCAN+rVV10 relaxation of a slab in our DFT code, 3 runs (48 to 156 atoms): 43 to 581 s each on 16 vCPUs (Intel Xeon).", "r²SCAN+rVV10 single point of a slab in our DFT code, 3 runs (48 to 156 atoms): 27 to 379 s each on 16 vCPUs (AMD EPYC, Intel Xeon)."]}